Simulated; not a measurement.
{"formula": "La6FeGe2S14", "space_group": "P3", "property": "surface energy and band edges", "of": {"face": "(0 0 0 1)", "terminations": ["half a plane of S, with La3S3 at 1.58 Å beneath it as cut", "half a plane of S, with S at 0.08 Å beneath it as cut"]}, "method": {"name": "r²SCAN on a slab", "program": "dft", "known_error": "We haven't tested such a face's values against measurement."}, "notes": ["The slab was started in the crystal's magnetic order, and no other was tried at the face.", "The surface stress is rough: in our test on one face of a metal, it went from 0.8 to 1.9 N/m with the mesh and the thickness.", "The moments are sizes, for each element's outermost atoms, however deep those lie. Each is within a sphere whose radius is about 0.4 of its atom's shortest bond, so a change in that bond at the face changes the value by that alone.", "The cut leaves half of one plane on each side, and a face that ends in a whole plane can have very different values.", "The cut breaks 11.3 La–S (2.95 to 3.28 Å) and 2.7 Ge–S (2.18 to 2.23 Å) bonds per nm², for the two new faces together.", "The slab's two sides differ, so its energy and stress are their means, and any pair of numbers is in the order of the terminations.", "The slab's atoms weren't shaken in DFT, so any distortion that orders the orbitals at the face may have been missed. In our tests with a U on six faces whose ions have a choice of orbitals, shaking lowered two surface energies, by 12 and 23%.", "The slab is bare and stoichiometric. A learned potential (PET-OMat) chose its cut and starting positions, from which r²SCAN relaxed it, with its middle held. A reconstruction may have been missed.", "The remaining notes are on the crystal's structure and ground state.", "r²SCAN can choose the wrong magnetic order, or give one to a crystal that really has none."], "caution": "Some of these results are doubtful; see the notes after them.", "structure": {"cell": {"a": 10.355, "c": 5.854}, "sites": [["La", "3d", 0.1264, 0.3551, 0], ["La", "3d", 0.356, 0.2306, 0.4972], ["Fe", "1a", 0, 0, 0.7313], ["Ge", "1b", "1/3", "2/3", 0.585], ["Ge", "1c", "2/3", "1/3", 0.0785], ["S", "1b", "1/3", "2/3", 0.2126], ["S", "1c", "2/3", "1/3", 0.7066], ["S", "3d", 0.0837, 0.2403, 0.4973], ["S", "3d", 0.1075, 0.5853, 0.732], ["S", "3d", 0.2403, 0.1541, 0.9681], ["S", "3d", 0.5207, 0.1079, 0.2267]], "relaxed_in": "r²SCAN", "starting_structure": "a guess, made by putting other elements into another crystal's structure, and relaxing or resizing it with learned potentials", "slab": {"atoms": 92, "thickness_A": 11.7, "surface_cell": {"a": 10.36, "b": 17.93, "gamma": 89.5}}}, "values": {"mean_surface_energy_J_per_m2": 0.69, "ionisation_energy_eV": null, "electron_affinity_eV": null, "highest_filled_level_of_the_slab_below_the_vacuum_eV": [5.31, 5.35], "mean_tensile_surface_stress_averaged_over_directions_N_per_m": 1.4, "outer_atoms_move_out_from_slab_middle_A": [{"S": {"least": -0.14, "greatest": 0.12}}, {"S": {"least": -0.01, "greatest": 0.25}}], "moment_within_spheres_of_topmost_atoms_μB": [{"Fe": 3.71}, {"Fe": 3.73}], "their_moment_within_spheres_in_the_crystal_μB": [{"Fe": 3.46}, {"Fe": 3.46}]}, "ground_state": {"method": "r²SCAN", "program": "dft", "energy_above_hull_meV_per_atom": 0, "magnetic_order": "ferromagnetic", "kind_of_order_is_decided_in_this_method": false}, "notes_on_the_results": {"notes": ["Relaxing forms new S–S bonds of 2.10 Å.", "It moves S atoms by up to 2.1 Å, so the values are of a face that has rearranged, and may no longer end as it was cut.", "A thicker slab gave no result, so no band edges are given, and its other values are from one thin slab alone. A run needed more time or memory than it was given.", "Another cut of this face, which the learned potential puts about as low or lower, wasn't calculated to the end or failed a check.", "The remaining notes are on the crystal's structure and ground state.", "The magnetic order is undecided, since the lowest states are too close to rank with confidence.", "A distortion to a lower symmetry strains the crystal by up to 0.5% and shifts atoms by up to 0.04 Å, which is averaged out in the structure that is given.", "Without a U, the gap in r²SCAN of a compound with moments on an open d shell can be several times too narrow."]}, "run_times": {"this_property": ["The learned potential PET-OMat, first guess at the structure, which DFT may not use (23 atoms): 8 s on 4 vCPUs (AMD EPYC).", "The learned potential PET-OMat, screening and relaxations of candidate slabs, 5 runs: from 59 s (at most 96 atoms, 1 face) to 5.0 min (at most 96 atoms, 12 faces) on 16 vCPUs, summing to 13 min.", "r²SCAN single point, 25 runs (spin-polarised): from 60 s (46 atoms, 36 k-points) to 41 min (138 atoms, 9 k-points, cell with vacuum) on 16 vCPUs, summing to 3.6 h.", "r²SCAN single point, 7 runs (spin-polarised): from 5.8 min (46 atoms, 240 k-points) to 41 min (138 atoms, 24 k-points, cell with vacuum) on 32 vCPUs (Intel Xeon), summing to 2.8 h.", "r²SCAN relaxation in a fixed cell, 4 runs (spin-polarised, cell with vacuum): from 4.1 min (92 atoms, 6 k-points, 6 steps) to 13 min (92 atoms, 6 k-points, 10 steps) on 16 vCPUs, summing to 33 min.", "r²SCAN relaxation in a fixed cell, 2 runs (138 atoms, 6 k-points, spin-polarised, cell with vacuum): 13 min (6 steps) and 16 min (7 steps) on 32 vCPUs (Intel Xeon).", "r²SCAN relaxation in a fixed cell, unfinished (138 atoms, 12 k-points, spin-polarised, cell with vacuum): 11 h on 32 vCPUs (Intel Xeon).", "r²SCAN single point with band energies, 4 runs (spin-polarised): from 9 s (23 atoms, 12 k-points, bands at 1 k-point) to 23 min (138 atoms, 9 k-points, bands at 14 k-points, cell with vacuum) on 16 vCPUs, summing to 35 min.", "HSE06 single point with band energies (23 atoms, 12 k-points, bands at 4 k-points, spin-polarised): 90 s on 16 vCPUs (AMD EPYC).", "HSE06 single point (46 atoms, 6 k-points, spin-polarised, cell with vacuum): 13 min on 16 vCPUs (Intel Xeon).", "HSE06 single point (92 atoms, 4 k-points, spin-polarised, cell with vacuum): 29 min on 32 vCPUs (Intel Xeon).", "Together these used 571 vCPU-hours.", "These runs were for 8 cuts of its faces together."]}}